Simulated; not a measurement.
{"series": "OH replaced by X (0.6 per nm², or 1 for each (1×1) cell of the unreconstructed face), on hydroxylated bixbyite In₂O₃(111), with 3.4 bridging OH per nm²", "what_changes": "the halogen X", "about": "These values are gathered from the members' own records, and the series may have further members that aren't given here. A pair of members is compared in the methods that have both. The methods disagree on it if two put it in opposite orders, each by more than any stated margin, and it's otherwise too close to tell if one is within that margin. Signs are counted likewise. A percentage is null where the mean size is within the margin. Agreement between methods doesn't show that they're right.", "quantities": [{"quantity": "the mean energy of OH(surface) + HX(g) → X(surface) + H₂O(g), in eV", "methods_and_checks": ["r²SCAN+rVV10, on the lowest structures that a search on learned potentials and DFT's relaxations found. A mean or a change counts from the starting surface. RPBE, rev-vdW-DF2 and HSE06 are single points on the r²SCAN+rVV10 structures and lattice, and of those only rev-vdW-DF2 has dispersion. The cell keeps the untreated lattice, so a modified layer can be strained. Energies have no zero-point, thermal or spin–orbit terms, and none is a barrier. These values haven't been checked against measurements."], "members": [{"member": "F", "note": "The added atoms lie on the surface, and break none of its back bonds.", "r²SCAN+rVV10": -0.41, "RPBE": -0.49, "rev-vdW-DF2": -0.38, "HSE06": -0.44}, {"member": "Cl", "note": "The added atoms lie on the surface, and break none of its back bonds.", "r²SCAN+rVV10": -1.05, "RPBE": -0.88, "rev-vdW-DF2": -0.95, "HSE06": -1.04}, {"member": "Br", "note": "The added atoms lie on the surface, and break none of its back bonds.", "r²SCAN+rVV10": -1.28, "RPBE": -1.04, "rev-vdW-DF2": -1.16, "HSE06": -1.26}], "agreement": {"margin": 0.03, "all methods": {"on_each_member's_sign": {"agree": 3, "disagree": 0}, "on_each_pair's_order": {"agree": 3, "disagree": 0}}, "RPBE against r²SCAN+rVV10": {"on_each_member's_sign": {"agree": 3, "disagree": 0}, "on_each_pair's_order": {"agree": 3, "disagree": 0}, "mean_difference": 0.11, "mean_absolute_difference_as_percent_of_the_mean_size": 17.9, "mean_absolute_difference_in_changes_between_members_as_percent_of_their_mean_size": 36.8}, "rev-vdW-DF2 against r²SCAN+rVV10": {"on_each_member's_sign": {"agree": 3, "disagree": 0}, "on_each_pair's_order": {"agree": 3, "disagree": 0}, "mean_difference": 0.0833, "mean_absolute_difference_as_percent_of_the_mean_size": 9.1, "mean_absolute_difference_in_changes_between_members_as_percent_of_their_mean_size": 10.3}, "HSE06 against r²SCAN+rVV10": {"on_each_member's_sign": {"agree": 3, "disagree": 0}, "on_each_pair's_order": {"agree": 3, "disagree": 0}, "mean_difference": 0.0, "mean_absolute_difference_as_percent_of_the_mean_size": 2.2, "mean_absolute_difference_in_changes_between_members_as_percent_of_their_mean_size": 5.7}}}, {"quantity": "the rise of the vacuum level over the slab's inside, in eV", "methods_and_checks": ["r²SCAN+rVV10, on the lowest structures that a search on learned potentials and DFT's relaxations found. A mean or a change counts from the starting surface. RPBE, rev-vdW-DF2 and HSE06 are single points on the r²SCAN+rVV10 structures and lattice, and of those only rev-vdW-DF2 has dispersion. The cell keeps the untreated lattice, so a modified layer can be strained. Energies have no zero-point, thermal or spin–orbit terms, and none is a barrier. These values haven't been checked against measurements."], "members": [{"member": "F", "r²SCAN+rVV10": 0.25, "RPBE": 0.24, "rev-vdW-DF2": 0.25, "HSE06": 0.25}, {"member": "Cl", "r²SCAN+rVV10": 0.36, "RPBE": 0.35, "rev-vdW-DF2": 0.34, "HSE06": 0.37}, {"member": "Br", "r²SCAN+rVV10": 0.37, "RPBE": 0.36, "rev-vdW-DF2": 0.35, "HSE06": 0.38}], "agreement": {"margin": 0.03, "all methods": {"on_each_member's_sign": {"agree": 3, "disagree": 0}, "on_each_pair's_order": {"agree": 2, "disagree": 0, "too_close_to_tell": 1}}, "RPBE against r²SCAN+rVV10": {"on_each_member's_sign": {"agree": 3, "disagree": 0}, "on_each_pair's_order": {"agree": 2, "disagree": 0, "too_close_to_tell": 1}, "mean_difference": -0.01, "mean_absolute_difference_as_percent_of_the_mean_size": 3.1, "mean_absolute_difference_in_changes_between_members_as_percent_of_their_mean_size": 0.0}, "rev-vdW-DF2 against r²SCAN+rVV10": {"on_each_member's_sign": {"agree": 3, "disagree": 0}, "on_each_pair's_order": {"agree": 2, "disagree": 0, "too_close_to_tell": 1}, "mean_difference": -0.0133, "mean_absolute_difference_as_percent_of_the_mean_size": 4.1, "mean_absolute_difference_in_changes_between_members_as_percent_of_their_mean_size": 16.7}, "HSE06 against r²SCAN+rVV10": {"on_each_member's_sign": {"agree": 3, "disagree": 0}, "on_each_pair's_order": {"agree": 2, "disagree": 0, "too_close_to_tell": 1}, "mean_difference": 0.00667, "mean_absolute_difference_as_percent_of_the_mean_size": 2.0, "mean_absolute_difference_in_changes_between_members_as_percent_of_their_mean_size": 8.3}}}]}